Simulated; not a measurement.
{"material": "I4/mcm CuAl₂(211) on I-42d CuPN₂(110)", "family": "metals on semiconductors and insulators", "design": {"substrate": "CuPN2", "film": "CuAl2", "fit": 1}, "method": "One abrupt interface between two stoichiometric slabs in vacuum, at 0 K, with the film strained to the substrate. Indices are on the axes of each space group's standard setting. Each crystal was relaxed beforehand in r²SCAN+rVV10 in VASP. The learned potential PET-MAD ranked its faces and endings, and with D3 chose the arrangement, and but for magnetic metals and some other magnets set the film's thinning and inner displacements and each slab's far face, which DFT holds as they are. r²SCAN+rVV10 in our DFT code (PAW, 480 eV, dipole correction) relaxed up to 6 Å on each side of the interface, and the same atoms of each slab alone, for up to three pairs of endings. The values are those of the pair with the highest work of separation less the cost of its two cuts, which is the potential's less what the bare slabs gain in DFT. Band edges are those of the unstrained bulk crystals in HSE06, plus any spin–orbit shift from r²SCAN in VASP, lined up by the atoms' potentials in each slab's middle, and followed to the interface along any field there.", "check_against_measurements": {"summary": "The barriers were compared with published measurements on 249 pairs, whatever face was measured and with a pair's two barriers related by its measured gap, and were 0.45 eV off for electrons and 0.53 for holes (root mean square), with the largest misses on wide gaps. Their differences between two substrates under one metal beat predicting none, though for electrons only narrowly without the gaps of over 5 eV, but those between two metals on one substrate didn't: they were 0.44 eV off against 0.38, though 70% of those measured at 0.2 eV or more had the right sign. The works were compared with those of 62 pairs, mostly from liquid drops on ceramics or glass and then raised by 28% (the median by which the solid metals' calculated surface energies exceed their liquids' measured surface tensions), and were 0.76 J/m² too high on average, most of all on nitrides, SiC and diamond, and their differences were worse than predicting none (1.04 against 0.54 J/m²). The dipole is unchecked. Where two metals' barriers were calculated to differ by 0.65 eV or more, the measured difference was typically a third of that, so a ranking of metals is the calculation's, and may not hold in real contacts. The 25 electron barriers that were calculated at 0.6 eV or less, with 1.5 eV or more for holes, were 0.5 eV too low on average. About a fifth of the library was added after this comparison: most of its magnets, ordered alloys and semimetals, every crystal of over 24 atoms, and those with Pr, Nd or a noble gas. Eleven electron barriers with those metals, seven of them Cr's, were then 0.77 eV off, or 0.43 without Cr on BN, which was 2.2 eV too low. Three more were stopped unfinished.", "properties": {"electron barrier": {"bar": "missed, with an error in a change of substrate of 0.63 eV, against a bar of 0.40 and 1.31 for predicting no change", "least_change_taken_as_resolved": "0.65 eV"}, "hole barrier": {"bar": "missed, with an error in a change of substrate of 0.80 eV, against a bar of 0.40 and 1.71 for predicting no change", "least_change_taken_as_resolved": "0.8 eV"}}, "failed": {"a barrier's change between two metals on one substrate": "an error of 0.44 eV, against a bar of 0.40 and 0.38 for predicting no change", "work of separation": "an error in a change of 1.04 J/m², against a bar of 0.45 and 0.54 for predicting no change"}}, "known_limit": "Against measurements of liquid metals on crystals with a gap, this method's works of separation did worse than predicting no change. They are those of ideal, clean faces, and can be many times the measured ones, above all on diamond, SiC and nitrides. Our DFT code often warns that a k-mesh, which is shifted off Γ, lacks the crystal's symmetry. For 107 bulk crystals with that warning, the HSE06 gaps were within 0.1 eV of VASP's. Its effect on the slabs is untested.", "warnings": ["Nothing tests how far the two crystals would react in time, or whether this interface could be grown. Other faces, endings or oxygen contents can give very different values."], "caution": "Some of these results are doubtful; see the notes after them.", "substrate": {"formula": "CuPN2", "space_group": "I-42d", "lattice_lengths_A": [4.45, 4.45, 7.667], "face": "(110)", "cells_in_the_ending": 1, "outer_planes_before_relaxing": "CuPN, N at 0.5 Å, CuPN at 1.8 Å, N at 2.1 Å", "on_the_relaxed_bare_face": "each element's outermost atom lies at a depth of 0.0 Å for N, 0.2 Å for Cu and 0.9 Å for P", "hse06_gap_eV": 3.29, "r2scan_rvv10_gap_without_spin_orbit_coupling_eV": 2.12, "spin_orbit_coupling_included": true, "bare_ionisation_energy_eV": 6.5, "bare_electron_affinity_eV": 3.21}, "film": {"formula": "CuAl2", "space_group": "I4/mcm", "lattice_lengths_A": [5.99, 5.99, 4.791], "face": "(211)", "cells_in_the_ending": 1, "outer_planes_before_relaxing": "CuAl, Al₂ at 0.6 Å, CuAl at 1.1 Å, CuAl at 2.4 Å", "on_the_relaxed_bare_face": "each element's outermost atom lies at a depth of 0.0 Å for Cu and 0.4 Å for Al", "note": "The lattice lengths are the unstrained crystal's, and the bare levels the strained film's.", "bare_work_function_eV": 4.21}, "fit": "2 cells of CuAl₂(211) on 3 of CuPN₂(110), with [1-1-1] along [1-11], in 72.4 Å² and 204 atoms; the film is strained by +2.0% and −3.5% in the plane and +1.2% along its normal", "values": {"electron_barrier_eV": 2.03, "hole_barrier_eV": 1.26, "work_of_separation_J_per_m2": 2.3, "shortest_distance_across_A": 1.84, "interface_dipole_eV": -1.03}, "standard_errors": {}, "definitions": {"electron_barrier_eV": "The substrate's conduction edge less the Fermi level.", "hole_barrier_eV": "The Fermi level less the substrate's valence edge.", "work_of_separation_J_per_m2": "The energy to part the interface into two relaxed slabs, with the film still strained.", "shortest_distance_across_A": "The shortest distance between an atom of the substrate and one of the film.", "interface_dipole_eV": "How far joining raises the film's levels against the substrate's, from where a common vacuum level puts them."}, "search": ["the learned potential PET-MAD, with D3's dispersion, relaxed 32 placings, and has a work of separation of 2.34 J/m² for this one", "CuPN₂ ends, before relaxing and in one cell of its face, in CuPN, N at 0.5 Å, CuPN at 1.8 Å, N at 2.1 Å", "CuAl₂ ends, before relaxing and in one cell of its face, in CuAl, Al₂ at 0.6 Å, CuAl at 1.1 Å, CuAl at 2.4 Å"], "other_endings": [], "bonding": "shortest distance across 1.84 Å (Al–N, the film's atom first); contacts within 1.17 times their covalent radii and 0.7 Å of both atoms' shortest: Al–N 5.5 per nm² at 1.84–2.05 Å, Cu–N 2.8 per nm² at 2.13–2.18 Å, Al–P 2.8 per nm² at 2.38–2.44 Å, Cu–P 2.8 per nm² at 2.41–2.72 Å, Al–Cu 5.5 per nm² at 2.45–2.72 Å, Cu–Cu 2.8 per nm² at 2.46–2.55 Å", "structure": {"cell_A": [[4.96, 0.0, 0.0], [2.059, 14.593, 0.0], [0.0, 0.0, 43.2]], "symbols": "N Cu P N N Cu P N N Cu P N N Cu P N N Cu P N N Cu P N N Cu P N N Cu P N N Cu P N N Cu P N N Cu P N N Cu P N N Cu P N N Cu P N N Cu P N N Cu P N N Cu P N N Cu P N N Cu P N N Cu P N N Cu P N N Cu P N N Cu P N N Cu P N N Cu P N N Cu P N N Cu P N N Cu P N N Cu P N N Cu P N N Cu P N N Cu P N N Cu P N N Cu P N N Cu P N N Cu P N Cu Al Al Al Al Cu Cu Al Al Al Al Cu Cu Al Al Al Al Cu Cu Al Al Al Al Cu Cu Al Al Al Al Cu Cu Al Al Al Al Cu Cu Al Al Al Al Cu Cu Al Al Al Al Cu Cu Al Al Al Al Cu Cu Al Al Al Al Cu", "substrate_atoms": 144, "positions_from_the_learned_potential_A": [[1.18, 3.25, 6.62], [4.73, 2.08, 6.92], [1.59, 4.46, 7.48], [4.01, 0.34, 7.39], [1.55, 0.5, 8.42], [2.03, 2.5, 8.43], [3.98, 4.86, 8.69], [3.9, 3.24, 8.96], [4.37, 0.81, 10.02], [1.51, 4.85, 10.24], [4.48, 2.44, 10.26], [1.1, 2.83, 10.49], [3.57, 2.84, 11.58], [3.99, 4.86, 11.81], [2.0, 2.43, 11.81], [1.91, 0.81, 12.08], [1.42, 3.25, 13.12], [4.48, 2.43, 13.38], [1.51, 4.86, 13.38], [4.05, 0.4, 13.65], [1.57, 0.4, 14.69], [2.0, 2.43, 14.96], [3.99, 4.86, 14.96], [3.9, 3.25, 15.22], [4.39, 0.81, 16.26], [1.51, 4.86, 16.53], [4.48, 2.43, 16.53], [1.09, 2.83, 16.8], [3.57, 2.83, 17.84], [3.99, 4.86, 18.1], [2.0, 2.43, 18.1], [1.91, 0.81, 18.37], [1.42, 3.25, 19.41], [4.48, 2.44, 19.69], [1.51, 4.86, 19.69], [4.05, 0.42, 19.94], [1.58, 0.41, 21.0], [1.98, 2.43, 21.28], [4.01, 4.85, 21.25], [3.88, 3.23, 21.55], [4.4, 0.8, 22.59], [1.61, 4.91, 23.18], [4.51, 2.41, 22.84], [1.1, 2.95, 23.09], [3.64, 2.79, 24.22], [2.15, 14.37, 24.74], [1.94, 2.45, 24.48], [1.76, 0.84, 24.58], [5.17, 8.11, 6.62], [3.76, 6.94, 6.92], [5.58, 9.32, 7.48], [3.05, 5.21, 7.39], [5.54, 5.37, 8.42], [1.07, 7.37, 8.43], [3.02, 9.72, 8.69], [2.93, 8.1, 8.96], [3.4, 5.68, 10.02], [5.5, 9.71, 10.24], [3.51, 7.3, 10.26], [5.09, 7.69, 10.49], [2.61, 7.71, 11.58], [3.03, 9.73, 11.81], [1.03, 7.3, 11.81], [0.94, 5.68, 12.08], [5.42, 8.11, 13.12], [3.51, 7.3, 13.38], [5.51, 9.73, 13.38], [3.08, 5.27, 13.65], [5.56, 5.27, 14.69], [1.03, 7.3, 14.96], [3.03, 9.73, 14.96], [2.94, 8.11, 15.22], [3.42, 5.68, 16.26], [5.51, 9.73, 16.53], [3.51, 7.3, 16.53], [5.08, 7.7, 16.8], [2.6, 7.7, 17.84], [3.03, 9.73, 18.1], [1.03, 7.3, 18.1], [0.94, 5.68, 18.37], [5.42, 8.11, 19.41], [3.52, 7.27, 19.64], [5.52, 9.73, 19.66], [3.1, 5.26, 19.94], [5.58, 5.25, 21.0], [1.08, 7.27, 21.21], [3.04, 9.73, 21.22], [2.98, 8.1, 21.43], [3.43, 5.67, 22.56], [5.54, 9.69, 22.67], [3.57, 7.31, 22.77], [5.15, 7.69, 22.98], [2.68, 7.77, 24.04], [4.27, 4.82, 24.28], [1.09, 7.45, 24.39], [0.96, 5.88, 24.86], [4.21, 12.98, 6.62], [2.8, 11.81, 6.92], [4.62, 14.19, 7.48], [2.08, 10.07, 7.39], [4.57, 10.23, 8.42], [5.06, 12.23, 8.43], [7.01, 14.59, 8.69], [1.97, 12.97, 8.96], [2.43, 10.54, 10.02], [4.54, 14.58, 10.24], [2.54, 12.17, 10.26], [4.13, 12.56, 10.49], [6.6, 12.57, 11.58], [2.06, 14.59, 11.81], [5.02, 12.16, 11.81], [4.93, 10.54, 12.08], [4.45, 12.98, 13.12], [2.54, 12.16, 13.38], [4.54, 14.59, 13.38], [2.12, 10.13, 13.65], [4.6, 10.13, 14.69], [5.02, 12.16, 14.96], [2.06, 14.59, 14.96], [1.97, 12.98, 15.22], [2.45, 10.54, 16.26], [4.54, 14.59, 16.53], [2.54, 12.16, 16.53], [4.11, 12.56, 16.8], [6.59, 12.56, 17.84], [2.06, 14.59, 18.1], [5.02, 12.16, 18.1], [4.93, 10.54, 18.37], [4.45, 12.98, 19.41], [2.54, 12.18, 19.67], [2.48, 0.01, 19.69], [2.13, 10.15, 19.91], [4.6, 10.17, 20.95], [4.99, 12.18, 21.26], [4.96, 0.01, 21.26], [1.93, 12.97, 21.48], [2.46, 10.52, 22.54], [2.5, 0.02, 22.94], [2.52, 12.15, 22.79], [4.07, 12.63, 23.04], [6.54, 12.54, 24.09], [3.05, 9.68, 24.5], [4.95, 12.06, 24.37], [4.84, 10.44, 24.35], [3.87, 4.59, 36.58], [5.06, 8.61, 36.23], [2.8, 6.71, 36.06], [1.44, 4.09, 36.17], [2.61, 9.65, 35.77], [5.28, 6.25, 35.57], [1.53, 7.91, 34.28], [4.12, 4.62, 34.05], [5.26, 10.08, 33.78], [4.04, 7.5, 33.68], [1.69, 5.62, 33.4], [2.78, 9.6, 33.15], [3.98, 11.26, 31.95], [1.56, 7.94, 31.72], [4.16, 6.08, 31.43], [6.48, 10.82, 31.35], [4.1, 8.94, 31.09], [1.67, 5.59, 30.74], [2.94, 7.24, 29.62], [4.05, 11.3, 29.47], [1.77, 9.32, 29.17], [5.43, 6.79, 28.87], [2.77, 4.96, 28.48], [4.28, 8.97, 28.57], [5.52, 10.72, 27.59], [3.23, 7.4, 27.11], [5.13, 5.44, 26.56], [3.02, 10.26, 26.9], [5.65, 9.41, 25.66], [2.64, 5.34, 26.05], [2.41, 11.88, 36.58], [1.55, 1.31, 36.23], [6.31, 14.0, 36.06], [4.95, 11.39, 36.17], [4.06, 2.35, 35.77], [3.83, 13.55, 35.57], [2.98, 0.62, 34.28], [2.67, 11.92, 34.05], [1.75, 2.78, 33.78], [0.53, 0.21, 33.68], [5.2, 12.92, 33.4], [4.23, 2.3, 33.15], [5.43, 3.97, 31.95], [3.01, 0.65, 31.72], [2.71, 13.37, 31.43], [2.98, 3.53, 31.35], [0.64, 1.7, 30.98], [5.23, 12.97, 30.85], [4.31, 0.11, 29.62], [5.21, 3.99, 29.34], [2.99, 2.2, 28.8], [3.91, 14.23, 29.04], [6.66, 12.39, 28.81], [0.53, 1.76, 28.31], [1.6, 3.25, 26.74], [6.26, 14.58, 27.16], [4.35, 12.64, 26.66], [4.09, 2.96, 26.2], [1.78, 0.7, 26.44], [1.93, 12.35, 26.24]], "relaxed_positions_A": [[1.18, 3.25, 6.62], [4.73, 2.08, 6.92], [1.59, 4.46, 7.48], [4.01, 0.34, 7.39], [1.55, 0.5, 8.42], [2.03, 2.5, 8.43], [3.98, 4.86, 8.69], [3.9, 3.24, 8.96], [4.37, 0.81, 10.02], [1.51, 4.85, 10.24], [4.48, 2.44, 10.26], [1.1, 2.83, 10.49], [3.57, 2.84, 11.58], [3.99, 4.86, 11.81], [2.0, 2.43, 11.81], [1.91, 0.81, 12.08], [1.42, 3.25, 13.12], [4.48, 2.43, 13.38], [1.51, 4.86, 13.38], [4.05, 0.4, 13.65], [1.57, 0.4, 14.69], [2.0, 2.43, 14.96], [3.99, 4.86, 14.96], [3.9, 3.25, 15.22], [4.39, 0.81, 16.26], [1.51, 4.86, 16.53], [4.48, 2.43, 16.53], [1.09, 2.83, 16.8], [3.57, 2.83, 17.84], [3.99, 4.86, 18.1], [2.0, 2.43, 18.1], [1.91, 0.81, 18.37], [1.42, 3.25, 19.41], [4.49, 2.44, 19.7], [1.51, 4.86, 19.69], [4.05, 0.42, 19.95], [1.57, 0.41, 21.01], [1.98, 2.41, 21.29], [4.0, 4.85, 21.25], [3.87, 3.24, 21.57], [4.4, 0.81, 22.59], [1.57, 4.93, 23.11], [4.5, 2.42, 22.86], [1.09, 2.95, 23.12], [3.61, 2.8, 24.25], [2.18, 14.37, 24.79], [1.92, 2.46, 24.51], [1.78, 0.84, 24.63], [5.17, 8.11, 6.62], [3.76, 6.94, 6.92], [5.58, 9.32, 7.48], [3.05, 5.21, 7.39], [5.54, 5.37, 8.42], [1.07, 7.37, 8.43], [3.02, 9.72, 8.69], [2.93, 8.1, 8.96], [3.4, 5.68, 10.02], [5.5, 9.71, 10.24], [3.51, 7.3, 10.26], [5.09, 7.69, 10.49], [2.61, 7.71, 11.58], [3.03, 9.73, 11.81], [1.03, 7.3, 11.81], [0.94, 5.68, 12.08], [5.42, 8.11, 13.12], [3.51, 7.3, 13.38], [5.51, 9.73, 13.38], [3.08, 5.27, 13.65], [5.56, 5.27, 14.69], [1.03, 7.3, 14.96], [3.03, 9.73, 14.96], [2.94, 8.11, 15.22], [3.42, 5.68, 16.26], [5.51, 9.73, 16.53], [3.51, 7.3, 16.53], [5.08, 7.7, 16.8], [2.6, 7.7, 17.84], [3.03, 9.73, 18.1], [1.03, 7.3, 18.1], [0.94, 5.68, 18.37], [5.42, 8.11, 19.41], [3.51, 7.28, 19.64], [5.52, 9.73, 19.66], [3.09, 5.25, 19.94], [5.58, 5.24, 21.01], [1.06, 7.28, 21.21], [3.03, 9.73, 21.22], [2.97, 8.1, 21.44], [3.43, 5.67, 22.56], [5.55, 9.7, 22.71], [3.55, 7.31, 22.77], [5.13, 7.69, 22.99], [2.66, 7.75, 24.05], [4.23, 4.84, 24.29], [1.07, 7.44, 24.39], [0.96, 5.86, 24.86], [4.21, 12.98, 6.62], [2.8, 11.81, 6.92], [4.62, 14.19, 7.48], [2.08, 10.07, 7.39], [4.57, 10.23, 8.42], [5.06, 12.23, 8.43], [7.01, 14.59, 8.69], [1.97, 12.97, 8.96], [2.43, 10.54, 10.02], [4.54, 14.58, 10.24], [2.54, 12.17, 10.26], [4.13, 12.56, 10.49], [6.6, 12.57, 11.58], [2.06, 14.59, 11.81], [5.02, 12.16, 11.81], [4.93, 10.54, 12.08], [4.45, 12.98, 13.12], [2.54, 12.16, 13.38], [4.54, 14.59, 13.38], [2.12, 10.13, 13.65], [4.6, 10.13, 14.69], [5.02, 12.16, 14.96], [2.06, 14.59, 14.96], [1.97, 12.98, 15.22], [2.45, 10.54, 16.26], [4.54, 14.59, 16.53], [2.54, 12.16, 16.53], [4.11, 12.56, 16.8], [6.59, 12.56, 17.84], [2.06, 14.59, 18.1], [5.02, 12.16, 18.1], [4.93, 10.54, 18.37], [4.45, 12.98, 19.41], [2.54, 12.19, 19.68], [2.48, 0.0, 19.69], [2.13, 10.15, 19.91], [4.6, 10.16, 20.96], [4.98, 12.18, 21.27], [4.95, 0.01, 21.27], [1.92, 12.98, 21.5], [2.45, 10.53, 22.54], [2.51, 0.04, 22.98], [2.5, 12.16, 22.8], [4.05, 12.63, 23.06], [6.53, 12.53, 24.12], [3.09, 9.65, 24.56], [4.93, 12.07, 24.38], [4.86, 10.44, 24.39], [3.9, 4.61, 36.67], [5.09, 8.63, 36.32], [2.83, 6.73, 36.16], [1.47, 4.11, 36.26], [2.64, 9.67, 35.86], [5.31, 6.27, 35.67], [1.57, 7.93, 34.37], [4.15, 4.64, 34.14], [5.29, 10.1, 33.88], [4.07, 7.52, 33.78], [1.72, 5.64, 33.49], [2.81, 9.62, 33.25], [4.01, 11.28, 32.05], [1.59, 7.96, 31.82], [4.19, 6.1, 31.52], [6.52, 10.84, 31.45], [4.14, 8.95, 31.17], [1.69, 5.6, 30.81], [2.94, 7.25, 29.69], [4.07, 11.3, 29.56], [1.74, 9.35, 29.26], [5.42, 6.79, 28.93], [2.83, 4.98, 28.53], [4.27, 8.98, 28.67], [5.49, 10.7, 27.63], [3.25, 7.43, 27.17], [5.13, 5.45, 26.57], [3.01, 10.21, 26.95], [5.64, 9.39, 25.69], [2.64, 5.38, 26.09], [2.45, 11.9, 36.67], [1.58, 1.33, 36.32], [6.34, 14.02, 36.16], [4.98, 11.41, 36.26], [4.09, 2.37, 35.86], [3.86, 13.57, 35.67], [3.02, 0.64, 34.37], [2.7, 11.94, 34.14], [1.78, 2.8, 33.88], [0.56, 0.23, 33.78], [5.23, 12.94, 33.49], [4.26, 2.33, 33.25], [5.46, 3.99, 32.05], [3.04, 0.67, 31.82], [2.74, 13.39, 31.52], [3.01, 3.55, 31.45], [0.66, 1.71, 31.05], [5.27, 12.98, 30.93], [4.33, 0.09, 29.67], [5.29, 3.99, 29.35], [3.01, 2.19, 28.89], [3.92, 14.18, 29.08], [6.66, 12.36, 28.85], [0.57, 1.74, 28.39], [1.59, 3.26, 26.76], [6.36, 14.56, 27.18], [4.32, 12.63, 26.68], [4.09, 2.96, 26.24], [1.89, 0.73, 26.49], [1.93, 12.3, 26.26]], "largest_force_eV_per_A": 0.022}, "notes_on_the_results": {"warnings": ["The joined cell has rearranged, moving an atom of Al in CuAl₂ by 1.3 Å, and another search could end elsewhere."]}, "run_times": ["structure search with the learned potential PET-MAD and D3 (204 atoms): 569 s on 16 vCPUs (AMD EPYC).", "r²SCAN+rVV10 potentials and edges of a bulk crystal in our DFT code (8 atoms): 6 s on 16 vCPUs (AMD EPYC).", "HSE06 band edges of a bulk crystal in our DFT code (8 atoms): 8 s on 16 vCPUs (AMD EPYC).", "r²SCAN+rVV10 relaxation of a slab in our DFT code, 3 runs (60 to 204 atoms): 101 to 642 s each on 16 vCPUs (AMD EPYC, Intel Xeon).", "r²SCAN+rVV10 single point of a slab in our DFT code, 3 runs (60 to 204 atoms): 39 to 359 s each on 16 vCPUs (AMD EPYC, Intel Xeon)."]}